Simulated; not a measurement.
{"formula": "Sc3Ru2Ir", "space_group": "P-3m1", "property": "plasma frequency and Fermi velocity", "method": {"name": "r²SCAN", "program": "The DFT code and BoltzTraP2 26.3.1", "known_error": "In our tests on 28 metals, its plasma frequencies missed the measured ones by 13% in the median and were mostly too high, most of all in the magnets Fe and FeSn, at 1.7 and 2.6 times the measured."}, "notes": ["BoltzTraP2 interpolated the bands from 13742 irreducible k-points. The sums over the Fermi surface are at 300 K, without spin–orbit coupling. The plasma frequency is Drude's, unscreened. All electrons are taken to have one mean free path λ, which isn't calculated. Correlations that make electrons heavier are left out."], "caution": "The crystal's structure or ground state is in some doubt; see the notes after the results.", "structure": {"cell": {"a": 4.522, "c": 11.068}, "sites": [["Sc", "2c", 0, 0, 0.2479], ["Sc", "2d", "1/3", "2/3", 0.0816], ["Sc", "2d", "1/3", "2/3", 0.5837], ["Ru", "1a", 0, 0, 0], ["Ru", "1b", 0, 0, 0.5], ["Ru", "2d", "1/3", "2/3", 0.8322], ["Ir", "2d", "1/3", "2/3", 0.3339]], "relaxed_in": "r²SCAN", "starting_structure": "a guess, made by putting other elements into another crystal's structure, and relaxing or resizing it with learned potentials"}, "values": {"plasma_frequency_eV": 6.55, "rms_fermi_velocity_1e5_m_per_s": 7.29, "resistivity_times_mean_free_path_1e-16_ohm_m2": 8.89, "lowest_plasma_frequency_eV": 6.51, "highest_plasma_frequency_eV": 6.56, "resistivity_times_mean_free_path_along_best_axis_1e-16_ohm_m2": 8.83, "resistivity_times_mean_free_path_along_worst_axis_1e-16_ohm_m2": 9.02}, "ground_state": {"method": "r²SCAN", "program": "dft", "energy_above_hull_meV_per_atom": 0, "magnetic_order": "none"}, "notes_on_the_results": {"notes": ["The plasma frequency is 6.56 eV in the ab plane and 6.51 along c, with a root mean square of 6.55. On their own k-mesh, these sums have 0.50 states per eV and atom at the Fermi level.", "The resistivity times λ is 8.83 × 10⁻¹⁶ Ω m² in the ab plane and 9.02 along c, with a harmonic mean of 8.89.", "The remaining notes are on the crystal's structure and ground state.", "Learned potentials relaxed some other structures of this formula and put them higher, and DFT didn't calculate them, so one may still be lower."]}, "run_times": {"this_property": ["r²SCAN single point with band energies (12 atoms, 243 k-points, bands at 58 k-points): 18 s on 4 vCPUs (AMD EPYC).", "r²SCAN single point with band energies, 29 runs (12 atoms, 243 k-points): from 10 s (bands at 119 k-points) to 98 s (bands at 1,057 k-points) on 16 vCPUs, summing to 16 min.", "BoltzTraP2, band interpolation and Boltzmann transport, 5 runs (12 atoms, 7 bands): from 6 s (119 irreducible k-points) to 69 s (2,234 irreducible k-points) on 4 vCPUs (AMD EPYC), summing to 2.0 min.", "BoltzTraP2, band interpolation and Boltzmann transport, 2 runs (12 atoms, 7 bands): 3.3 min (6,341 irreducible k-points) and 12 min (13,742 irreducible k-points) on 32 vCPUs (AMD EPYC).", "Together these used 12 vCPU-hours."]}}